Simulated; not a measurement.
{"material": "P6₃/mmc NiSb(0001) on C2/c ZrMo₂O₈(20-1)", "family": "metals on semiconductors and insulators", "design": {"substrate": "ZrMo2O8", "film": "NiSb", "fit": 1}, "method": "One abrupt interface between two stoichiometric slabs in vacuum, at 0 K, with the film strained to the substrate. Indices are on the axes of each space group's standard setting. Each crystal was relaxed beforehand in r²SCAN+rVV10 in VASP. The learned potential PET-MAD ranked its faces and endings, and with D3 chose the arrangement, and but for magnetic metals and some other magnets set the film's thinning and inner displacements and each slab's far face, which DFT holds as they are. r²SCAN+rVV10 in our DFT code (PAW, 480 eV, dipole correction) relaxed up to 6 Å on each side of the interface, and the same atoms of each slab alone, for up to three pairs of endings. The values are those of the pair with the highest work of separation less the cost of its two cuts, which is the potential's less what the bare slabs gain in DFT. That pair's bare film is then compared, by its shape, with a table, made once beforehand, of the substrates that this library's calculations relaxed for the same cut of its face. Here the most like of them lies clearly above the lowest in a cell that tiles this one, of those with no more paired anions. So the film is also started from that lowest slab, strained to fit, and relaxed and run in the same way as the search's. It ends 0.96 J/m² lower, so the work of separation, the film's bare levels and the dipole are that film's. Band edges are those of the unstrained bulk crystals in HSE06, plus any spin–orbit shift, lined up by the atoms' potentials in each slab's middle, and followed to the interface along any field there. The spin–orbit shifts of ZrMo₂O₈ are from r²SCAN in VASP.", "check_against_measurements": {"summary": "The barriers were compared with published measurements on 249 pairs, whatever face was measured and with a pair's two barriers related by its measured gap, and were 0.45 eV off for electrons and 0.53 for holes (root mean square), with the largest misses on wide gaps. Their differences between two substrates under one metal beat predicting none, though for electrons only narrowly without the gaps of over 5 eV, but those between two metals on one substrate didn't: they were 0.44 eV off against 0.38, though 70% of those measured at 0.2 eV or more had the right sign. The works were compared with those of 62 pairs, mostly from liquid drops on ceramics or glass and then raised by 28% (the median by which the solid metals' calculated surface energies exceed their liquids' measured surface tensions), and were 0.76 J/m² too high on average, most of all on nitrides, SiC and diamond, and their differences were worse than predicting none (1.04 against 0.54 J/m²). The dipole is unchecked. Where two metals' barriers were calculated to differ by 0.65 eV or more, the measured difference was typically a third of that, so a ranking of metals is the calculation's, and may not hold in real contacts. The 25 electron barriers that were calculated at 0.6 eV or less, with 1.5 eV or more for holes, were 0.5 eV too low on average. About a fifth of the library was added after this comparison: most of its magnets, ordered alloys and semimetals, every crystal of over 24 atoms, and those with Pr, Nd or a noble gas. Eleven electron barriers with those metals, seven of them Cr's, were then 0.77 eV off, or 0.43 without Cr on BN, which was 2.2 eV too low. Three more were stopped unfinished.", "properties": {"electron barrier": {"bar": "missed, with an error in a change of substrate of 0.63 eV, against a bar of 0.40 and 1.31 for predicting no change", "least_change_taken_as_resolved": "0.65 eV"}, "hole barrier": {"bar": "missed, with an error in a change of substrate of 0.80 eV, against a bar of 0.40 and 1.71 for predicting no change", "least_change_taken_as_resolved": "0.8 eV"}}, "failed": {"a barrier's change between two metals on one substrate": "an error of 0.44 eV, against a bar of 0.40 and 0.38 for predicting no change", "work of separation": "an error in a change of 1.04 J/m², against a bar of 0.45 and 0.54 for predicting no change"}}, "known_limit": "Against measurements of liquid metals on crystals with a gap, this method's works of separation did worse than predicting no change. They are those of ideal, clean faces, and can be many times the measured ones, above all on diamond, SiC and nitrides.", "warnings": ["Nothing tests how far the two crystals would react in time, or whether this interface could be grown. Other faces, endings or oxygen contents can give very different values."], "caution": "Some of these results are doubtful; see the notes after them.", "substrate": {"formula": "ZrMo2O8", "space_group": "C2/c", "lattice_lengths_A": [11.479, 7.852, 7.46], "face": "(20-1)", "cells_in_the_ending": 1, "outer_planes_before_relaxing": "O, O₃ at 0.6 Å, Mo at 0.9 Å, Zr at 1.4 Å (the cut goes through a plane of O₂, and leaves it partly filled, with O)", "on_the_relaxed_bare_face": "each element's outermost atom lies at a depth of 0.0 Å for O, 1.5 Å for Mo and 1.9 Å for Zr", "hse06_gap_eV": 4.33, "r2scan_rvv10_gap_without_spin_orbit_coupling_eV": 3.3, "spin_orbit_coupling_included": true, "bare_ionisation_energy_eV": 9.49, "bare_electron_affinity_eV": 5.16}, "film": {"formula": "NiSb", "space_group": "P6_3/mmc", "lattice_lengths_A": [3.915, 3.915, 5.102], "face": "(0001)", "cells_in_the_ending": 1, "outer_planes_before_relaxing": "Ni, Sb at 1.3 Å, Ni at 2.6 Å", "on_the_relaxed_bare_face": "each element's outermost atom lies at a depth of 0.0 Å for Ni and 0.5 Å for Sb", "note": "The lattice lengths are the unstrained crystal's, and the bare levels the strained film's.", "bare_work_function_eV": 4.51}, "fit": "4 cells of NiSb(0001) on 1 of ZrMo₂O₈(20-1), with [1-210] along [1-12], in 51.4 Å² and 117 atoms; the film is strained by +0.3% and −3.4% in the plane and +1.9% along its normal", "values": {"electron_barrier_eV": 0.73, "hole_barrier_eV": 3.6, "work_of_separation_J_per_m2": 0.78, "shortest_distance_across_A": 1.8, "interface_dipole_eV": -1.38}, "standard_errors": {}, "definitions": {"electron_barrier_eV": "The substrate's conduction edge less the Fermi level.", "hole_barrier_eV": "The Fermi level less the substrate's valence edge.", "work_of_separation_J_per_m2": "The energy to part the interface into two relaxed slabs, with the film still strained.", "shortest_distance_across_A": "The shortest distance between an atom of the substrate and one of the film.", "interface_dipole_eV": "How far joining raises the film's levels against the substrate's, from where a common vacuum level puts them."}, "search": ["the learned potential PET-MAD, with D3's dispersion, relaxed 32 placings of 2 pairs of endings, and has a work of separation of 1.85 J/m² for this one, against its own bare slabs", "ZrMo₂O₈ ends, before relaxing and in one cell of its face, in O, O₃ at 0.6 Å, Mo at 0.9 Å, Zr at 1.4 Å (the cut goes through a plane of O₂, and leaves it partly filled, with O)", "NiSb ends, before relaxing and in one cell of its face, in Ni, Sb at 1.3 Å, Ni at 2.6 Å"], "other_endings": ["with NiSb ending in Sb, Ni at 1.3 Å, Sb at 2.6 Å, the search's own cells rank 1.33 J/m² behind in the same DFT, and that pair was taken no further"], "bonding": "shortest distance across 1.80 Å (Ni–O, the film's atom first); contacts within 1.17 times their covalent radii and 0.7 Å of both atoms' shortest: Ni–O 7.8 per nm² at 1.80–1.86 Å, Sb–Mo 1.9 per nm² at 3.19 Å", "structure": {"cell_A": [[7.635, 0.0, 0.0], [-3.598, 6.735, 0.0], [0.0, 0.0, 46.08]], "symbols": "O O O O Mo Zr Mo O O O O O O O O Mo Zr Mo O O O O O O O O Mo Zr Mo O O O O O O O O Mo Zr Mo O O O O O O O O Mo Zr Mo O O O O O O O O Mo Zr Mo O O O O O O O O Mo Zr Mo O O O O Sb Ni Sb Ni Sb Ni Sb Ni Sb Ni Sb Ni Sb Ni Sb Ni Sb Ni Sb Ni Sb Ni Sb Ni Sb Ni Sb Ni Sb Ni Sb Ni Sb Ni Sb Ni Sb Ni Sb Ni", "substrate_atoms": 77, "positions_from_the_learned_potential_A": [[0.93, 1.63, 6.91], [6.56, 0.33, 8.19], [0.95, 5.08, 7.72], [3.98, 4.65, 7.45], [2.72, 5.35, 8.37], [-0.74, 5.11, 8.8], [0.84, 1.68, 8.58], [-0.65, 3.04, 8.92], [-2.04, 6.69, 9.15], [2.07, 2.8, 9.0], [3.27, 5.14, 10.09], [0.58, 5.87, 10.11], [4.7, 1.84, 10.52], [-1.76, 4.48, 10.58], [-0.06, 1.36, 10.58], [6.16, 2.63, 10.83], [-3.09, 6.2, 11.31], [0.74, 6.07, 11.9], [2.47, 0.01, 11.99], [2.49, 6.57, 12.2], [0.6, 4.53, 12.53], [-1.34, 2.56, 12.6], [4.37, 4.68, 12.77], [2.45, 2.8, 13.28], [0.55, 0.72, 13.32], [4.18, 0.55, 13.47], [2.32, 1.18, 13.71], [6.15, 1.08, 14.12], [4.45, 4.48, 14.53], [3.01, 5.83, 14.77], [4.87, 2.71, 14.92], [-1.82, 5.37, 14.96], [2.54, 1.2, 15.47], [-0.19, 1.96, 15.54], [0.58, 4.54, 16.04], [5.12, 0.46, 16.09], [3.37, 4.07, 16.24], [1.94, 5.43, 16.47], [3.84, 2.09, 16.89], [0.04, 1.99, 17.3], [5.8, 2.62, 17.53], [1.8, 2.45, 17.68], [-0.1, 0.37, 17.73], [2.02, 5.22, 18.24], [3.67, 0.53, 18.3], [-1.84, 5.38, 18.81], [3.89, 3.29, 18.85], [-0.11, 3.13, 19.0], [-1.98, 3.75, 19.24], [1.85, 3.65, 19.65], [3.75, 0.32, 20.06], [2.32, 1.67, 20.3], [0.58, 5.28, 20.45], [5.12, 1.21, 20.49], [-1.77, 3.79, 21.02], [3.16, 4.33, 21.24], [7.46, 0.3, 21.42], [0.75, 3.01, 21.61], [-0.98, 6.62, 21.73], [1.15, 1.22, 21.87], [-0.49, 4.69, 22.39], [3.29, 4.55, 22.98], [1.48, 5.2, 23.1], [-2.54, 5.03, 23.32], [3.15, 3.03, 23.66], [1.22, 1.07, 23.64], [-0.47, 3.32, 24.04], [5.23, 1.26, 23.49], [-0.43, 6.13, 24.33], [3.2, 5.91, 24.67], [1.37, 6.69, 24.51], [-2.42, 6.31, 25.03], [-0.19, 3.27, 25.8], [-1.75, 4.45, 25.97], [0.23, 1.42, 25.96], [1.27, 4.26, 25.99], [4.68, 0.72, 26.09], [2.17, 6.52, 39.17], [0.05, 0.92, 37.9], [5.78, 2.07, 36.69], [0.04, 0.93, 35.33], [2.15, 6.53, 34.07], [0.04, 0.93, 32.77], [5.77, 2.06, 31.48], [0.08, 0.89, 30.22], [2.25, 6.48, 28.88], [0.05, 1.06, 27.75], [3.96, 3.15, 39.17], [-1.75, 4.29, 37.9], [3.98, 5.43, 36.69], [-1.76, 4.29, 35.33], [3.95, 3.16, 34.07], [-1.76, 4.29, 32.77], [3.98, 5.43, 31.51], [-1.82, 4.33, 30.21], [3.9, 3.17, 28.76], [-1.7, 4.22, 27.77], [-1.65, 6.52, 39.17], [3.87, 0.92, 37.9], [1.96, 2.07, 36.69], [3.85, 0.93, 35.33], [-1.66, 6.53, 34.07], [3.86, 0.93, 32.77], [1.98, 2.05, 31.51], [3.86, 0.93, 30.19], [-1.64, 6.54, 28.73], [3.99, 0.89, 27.76], [0.15, 3.15, 39.17], [2.07, 4.29, 37.9], [0.16, 5.43, 36.69], [2.06, 4.29, 35.33], [0.13, 3.16, 34.07], [2.06, 4.29, 32.77], [0.16, 5.44, 31.49], [2.09, 4.29, 30.23], [0.1, 3.16, 29.04], [1.88, 4.27, 27.75]], "relaxed_positions_A": [[0.93, 1.63, 6.91], [6.56, 0.33, 8.19], [0.95, 5.08, 7.72], [3.98, 4.65, 7.45], [2.72, 5.35, 8.37], [-0.74, 5.11, 8.8], [0.84, 1.68, 8.58], [-0.65, 3.04, 8.92], [-2.04, 6.69, 9.15], [2.07, 2.8, 9.0], [3.27, 5.14, 10.09], [0.58, 5.87, 10.11], [4.7, 1.84, 10.52], [-1.76, 4.48, 10.58], [-0.06, 1.36, 10.58], [6.16, 2.63, 10.83], [-3.09, 6.2, 11.31], [0.74, 6.07, 11.9], [2.47, 0.01, 11.99], [2.49, 6.57, 12.2], [0.6, 4.53, 12.53], [-1.34, 2.56, 12.6], [4.37, 4.68, 12.77], [2.45, 2.8, 13.28], [0.55, 0.72, 13.32], [4.18, 0.55, 13.47], [2.32, 1.18, 13.71], [6.15, 1.08, 14.12], [4.45, 4.48, 14.53], [3.01, 5.83, 14.77], [4.87, 2.71, 14.92], [-1.82, 5.37, 14.96], [2.54, 1.2, 15.47], [-0.19, 1.96, 15.54], [0.58, 4.54, 16.04], [5.12, 0.46, 16.09], [3.37, 4.07, 16.24], [1.94, 5.43, 16.47], [3.84, 2.09, 16.89], [0.04, 1.99, 17.3], [5.8, 2.62, 17.53], [1.8, 2.45, 17.68], [-0.1, 0.37, 17.73], [2.02, 5.22, 18.24], [3.67, 0.53, 18.3], [-1.84, 5.38, 18.81], [3.89, 3.29, 18.85], [-0.11, 3.13, 19.0], [-1.98, 3.75, 19.24], [1.85, 3.65, 19.65], [3.75, 0.32, 20.06], [2.32, 1.67, 20.3], [0.58, 5.28, 20.45], [5.12, 1.21, 20.49], [-1.78, 3.79, 21.0], [3.14, 4.31, 21.21], [7.45, 0.26, 21.4], [0.72, 2.99, 21.59], [-1.0, 6.6, 21.7], [1.14, 1.2, 21.85], [-0.49, 4.65, 22.46], [3.28, 4.56, 22.96], [1.48, 5.24, 23.04], [-2.56, 5.01, 23.3], [3.1, 3.04, 23.64], [1.22, 1.05, 23.61], [-0.42, 3.31, 24.04], [5.21, 1.29, 23.47], [-0.45, 6.12, 24.28], [3.19, 5.91, 24.62], [1.36, 6.71, 24.48], [-2.43, 6.31, 25.04], [-0.15, 3.29, 25.85], [-1.73, 4.46, 25.93], [0.31, 1.4, 25.9], [1.29, 4.31, 25.96], [4.61, 0.72, 26.05], [2.18, 6.55, 39.19], [0.06, 0.95, 37.91], [5.79, 2.1, 36.7], [0.05, 0.96, 35.35], [2.17, 6.56, 34.08], [0.06, 0.96, 32.78], [5.78, 2.1, 31.47], [0.08, 0.94, 30.21], [2.26, 6.53, 28.84], [0.09, 1.1, 27.7], [3.98, 3.18, 39.19], [-1.73, 4.32, 37.91], [4.0, 5.46, 36.7], [-1.75, 4.32, 35.35], [3.97, 3.19, 34.08], [-1.74, 4.32, 32.78], [3.97, 5.47, 31.49], [-1.82, 4.36, 30.2], [3.9, 3.2, 28.76], [-1.71, 4.28, 27.74], [-1.64, 6.55, 39.19], [3.88, 0.95, 37.91], [1.98, 2.1, 36.7], [3.87, 0.96, 35.35], [-1.65, 6.56, 34.08], [3.87, 0.96, 32.78], [1.99, 2.09, 31.49], [3.89, 0.97, 30.17], [-1.63, 6.58, 28.8], [3.97, 0.92, 27.73], [0.16, 3.18, 39.19], [2.08, 4.32, 37.91], [0.18, 5.46, 36.7], [2.07, 4.32, 35.35], [0.15, 3.19, 34.08], [2.08, 4.32, 32.78], [0.17, 5.47, 31.47], [2.08, 4.32, 30.21], [0.11, 3.19, 29.03], [1.88, 4.3, 27.72]], "largest_force_eV_per_A": 0.071}, "notes_on_the_results": {"warnings": ["ZrMo₂O₈'s bare levels, and so the dipole, are those of its partly filled plane, and may be far from a real surface's. So may the line-up, where the crystals hardly bond.", "The joined cell has rearranged, moving an atom of O in ZrMo₂O₈ by 1.3 Å, and another search could end elsewhere.", "Alone, the slab of NiSb has rearranged, moving an atom of Ni by 2.7 Å. Its bare levels are that slab's, and the work is measured against it.", "The joined cell is the search's own, and wasn't started again from the lower bare film, so it may not be the lowest. A lower one would have a higher work, and could have another line-up and dipole.", "The comparison with measurements had each search's own bare slabs and joined cell, so it doesn't test a work that is found this way."]}, "run_times": ["structure search with the learned potential PET-MAD and D3 (117 atoms): 292 s on 16 vCPUs (Intel Xeon).", "r²SCAN+rVV10 potentials and edges of a bulk crystal in our DFT code (22 atoms): 9 s on 16 vCPUs (AMD EPYC).", "HSE06 band edges of a bulk crystal in our DFT code (22 atoms): 20 s on 60 vCPUs (AMD EPYC).", "r²SCAN+rVV10 relaxation of a slab in our DFT code, 5 runs (40 to 117 atoms): 77 to 1,063 s each on 16 vCPUs (AMD EPYC, Intel Xeon).", "r²SCAN+rVV10 single point of a slab in our DFT code, 5 runs (40 to 117 atoms): 37 to 420 s each on 16 vCPUs (AMD EPYC).", "r²SCAN+rVV10 relaxation of the film that starts from the table's slab in our DFT code (40 atoms): 306 s on 16 vCPUs (Intel Xeon).", "r²SCAN+rVV10 single point of the film that starts from the table's slab in our DFT code (40 atoms): 392 s on 16 vCPUs (Intel Xeon).", "HSE06 band edges of ZrMo₂O₈, at listed points and over the zone, in our DFT code (22 atoms): 24 s on 16 vCPUs (AMD EPYC)."]}